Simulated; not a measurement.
{"material": "amorphous Ge₃₅Si₂₀S₄₅", "family": "chalcogenide glasses", "design": {"Ge": 35, "As": 0, "Sb": 0, "Si": 20, "Ga": 0, "chalcogens": {"S": 100}}, "nominal_atomic_percent": {"Ge": 35, "Si": 20, "S": 45.0}, "method": "One small cell of this glass, which a learned potential quenched from the melt. r²SCAN-D3 in the DFT code relaxed the atoms without spin, in a cell whose volume the potential had set, and HSE06 was run on the result. A gap lies between a cell's highest filled and lowest empty levels at Γ. The gap without tail states leaves about four orbitals per hundred atoms out of each band. The formation energy is from the elements' crystals, with no correction. The quench is many orders of magnitude faster than any real melt's, and the glass has no hydrogen or pores, so a deposited film may be denser or lighter. This composition may crystallise or unmix when it is really melted. In tests r²SCAN-D3 lowered the potential's resting cells by 20 to 75 meV/atom, so the potential's structures are approximate.", "check_against_measurements": "None of these values has been checked against measurements.", "atoms_in_the_cell": {"Ge": 28, "S": 36, "Si": 16}, "shows_crystalline_order": false, "formation_energy_ev_per_atom": -0.243, "r2scan_gap_ev": 0.914, "r2scan_gap_without_tail_states_ev": 1.769, "hse06_gap_ev": 1.23, "hse06_gap_without_tail_states_ev": 2.189, "relaxation": {"converged": true, "steps": 20, "energy_change_ev": -2.055, "largest_force_left_ev_per_angstrom": 0.048}, "structure_from_the_learned_potential": {"cubic_cell_side_angstrom": 13.078, "positions_angstrom": {"Ge": [[4.49, 1.691, 7.782], [0.614, 0.226, 5.751], [2.015, 12.054, 4.128], [6.553, 9.252, 6.413], [6.639, 1.983, 8.951], [7.338, 6.991, 5.615], [2.426, 1.543, 9.14], [2.568, 2.962, 12.628], [4.889, 9.637, 4.655], [4.5, 12.038, 4.745], [0.98, 10.304, 7.973], [6.894, 12.915, 5.042], [5.578, 10.661, 8.268], [3.636, 1.101, 11.256], [0.946, 8.72, 5.879], [6.105, 1.481, 11.368], [4.253, 12.4, 7.13], [1.885, 12.602, 7.738], [7.024, 3.41, 5.646], [5.942, 6.184, 3.552], [4.573, 2.978, 5.679], [3.349, 8.058, 5.79], [8.128, 5.126, 7.144], [7.804, 1.377, 6.791], [5.431, 8.441, 2.552], [13.067, 6.809, 4.497], [0.439, 7.169, 2.134], [6.429, 12.992, 0.353]], "S": [[10.021, 5.573, 2.66], [1.27, 9.924, 3.975], [2.286, 2.378, 3.328], [7.504, 11.698, 9.035], [1.443, 12.43, 1.959], [11.11, 4.752, 5.995], [11.769, 12.055, 5.631], [7.916, 3.07, 3.55], [8.131, 10.877, 5.582], [11.57, 4.959, 12.819], [1.613, 4.45, 11.059], [6.518, 4.399, 9.0], [11.262, 7.001, 9.946], [6.577, 3.501, 12.316], [10.243, 9.656, 8.176], [12.173, 1.915, 3.074], [2.342, 9.096, 9.377], [3.614, 8.4, 1.164], [6.686, 9.452, 0.917], [5.331, 1.179, 2.009], [3.48, 6.191, 4.271], [0.806, 7.656, 12.095], [8.431, 0.269, 1.513], [9.703, 3.743, 10.229], [5.197, 8.092, 11.013], [10.547, 8.24, 0.221], [11.674, 12.774, 9.063], [12.037, 10.287, 11.179], [4.124, 10.996, 11.842], [0.563, 1.912, 0.021], [9.427, 7.891, 5.067], [1.459, 5.229, 1.376], [8.294, 6.292, 11.607], [10.049, 1.773, 6.817], [1.553, 4.802, 7.086], [4.372, 6.678, 7.369]], "Si": [[0.884, 1.375, 2.013], [10.633, 12.879, 7.211], [7.209, 1.125, 3.009], [4.24, 9.775, 10.07], [3.537, 5.116, 6.199], [11.317, 6.558, 1.285], [11.918, 10.636, 9.083], [4.937, 9.226, 12.816], [8.989, 11.285, 7.55], [7.73, 4.406, 10.796], [10.219, 5.579, 11.125], [0.531, 2.377, 4.612], [0.167, 4.598, 5.44], [0.678, 5.559, 12.534], [10.72, 6.333, 4.553], [11.88, 8.226, 11.601]]}}, "structure_relaxed_by_dft": {"cubic_cell_side_angstrom": 13.078, "positions_angstrom": {"Ge": [[4.201, 1.761, 8.1], [0.739, 0.561, 5.751], [2.032, 12.291, 4.08], [6.411, 9.238, 6.32], [6.507, 1.914, 9.076], [7.033, 6.818, 5.814], [2.177, 1.169, 9.485], [2.238, 2.591, 11.565], [4.746, 9.77, 4.659], [4.406, 12.149, 4.964], [0.869, 10.239, 7.981], [6.817, 12.912, 5.079], [5.603, 10.62, 8.263], [4.184, 0.958, 11.037], [0.925, 8.838, 5.827], [6.791, 1.1, 11.467], [4.183, 12.462, 7.353], [1.777, 12.517, 7.745], [6.717, 3.407, 5.723], [5.766, 6.111, 3.593], [4.232, 2.985, 5.891], [3.294, 8.141, 5.803], [8.114, 5.015, 7.242], [7.503, 1.399, 6.863], [5.323, 8.427, 2.641], [13.013, 6.99, 4.321], [0.555, 7.606, 1.941], [7.516, 12.377, 0.583]], "S": [[10.095, 5.544, 2.629], [1.213, 10.162, 4.017], [2.473, 2.579, 3.121], [7.576, 11.533, 9.028], [1.668, 12.569, 1.865], [11.194, 4.649, 5.936], [11.859, 12.451, 5.534], [7.492, 3.087, 3.547], [8.001, 10.807, 5.553], [11.656, 4.985, 12.846], [1.611, 4.671, 10.84], [6.544, 4.329, 9.129], [11.122, 6.941, 9.941], [6.811, 3.198, 12.405], [10.325, 9.6, 7.802], [12.358, 2.037, 2.945], [2.347, 9.135, 9.371], [3.556, 8.543, 1.203], [6.703, 9.33, 1.025], [5.796, 0.404, 1.739], [3.415, 6.249, 4.376], [0.698, 7.725, 11.905], [9.083, 0.372, 1.949], [9.793, 3.65, 10.29], [5.096, 8.018, 11.08], [10.423, 8.175, 0.177], [11.545, 12.763, 9.067], [11.626, 10.297, 11.13], [4.316, 11.031, 11.836], [0.543, 1.973, 12.929], [9.212, 7.613, 5.199], [1.514, 5.457, 1.289], [8.302, 6.124, 11.816], [9.727, 1.789, 6.923], [1.42, 5.095, 7.168], [4.326, 6.861, 7.437]], "Si": [[1.072, 1.527, 1.871], [10.566, 12.951, 7.15], [7.395, 1.034, 3.013], [4.281, 9.742, 10.09], [3.449, 5.199, 6.366], [11.423, 6.621, 1.357], [11.779, 10.613, 9.022], [4.96, 9.222, 12.867], [8.993, 11.248, 7.439], [7.807, 4.258, 10.903], [10.237, 5.507, 11.206], [0.724, 2.702, 4.389], [0.21, 4.829, 5.405], [0.722, 5.655, 12.474], [10.714, 6.297, 4.583], [11.734, 8.222, 11.569]]}}, "run_times": ["a learned potential's quench at 0.5 K/ps in LAMMPS, 4 melts to a run, 4 runs (400 atoms): 5,236 to 5,360 s each on 4 vCPUs (AMD EPYC).", "a learned potential's quench of 6 small cells in LAMMPS (80 atoms): 155 s on 4 vCPUs (AMD EPYC).", "r²SCAN-D3 relaxation, 6 runs (80 atoms): 80 to 170 s each on 16 vCPUs (AMD EPYC, Intel Xeon).", "r²SCAN-D3 single point, 6 runs (80 atoms): 8 to 28 s each on 16 vCPUs (AMD EPYC, Intel Xeon).", "HSE06 single point, 6 runs (80 atoms): 16 to 38 s each on 16 vCPUs (AMD EPYC)."]}